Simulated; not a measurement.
{"material": "Fm-3m BaS(100) on F-43m CdS(110)", "family": "junctions of semiconductors and insulators", "design": {"substrate": "CdS F-43m", "film": "BaS", "fit": 1}, "method": "One abrupt interface between two stoichiometric slabs in vacuum, at 0 K, with the film strained to the substrate. Indices are on the axes of each space group's standard setting. Each crystal was relaxed beforehand in r²SCAN+rVV10 in VASP. The learned potential PET-MAD ranked its faces and endings, and with D3 chose the arrangement, and but for magnetic metals and some other magnets set the film's thinning and inner displacements and each slab's far face, which DFT holds as they are. r²SCAN+rVV10 in our DFT code (PAW, 480 eV, dipole correction) relaxed up to 6 Å on each side of the interface, and the same atoms of each slab alone, for up to three pairs of endings. The values are those of the pair with the highest work of separation less the cost of its two cuts, which is the potential's less what the bare slabs gain in DFT. Band edges are those of the unstrained bulk crystals in HSE06, plus any spin–orbit shift from r²SCAN in VASP, lined up by the atoms' potentials in each slab's middle, and followed to the interface along any field there.", "check_against_measurements": {"summary": "The valence offsets were compared with published measurements on 103 pairs, whatever face was measured, and the conduction offsets on 40, many of them derived from measured gaps. They were 0.91 and 0.93 eV off (root mean square). Half of the valence offsets were within 0.38 eV, but 19 missed by over 1 eV, and the worst by 3.9 eV. Sorted afterwards, those with a face that is said to be made neutral by a partly filled plane, or with a warning of a field, did no better than predicting no change, and those with a gap of over 6 eV were about 1.2 eV off. The work and the dipole are unchecked. About a fifth of the library was added after this comparison: most of its magnets, ordered alloys and semimetals, every crystal of over 24 atoms, and those with Pr, Nd or a noble gas.", "properties": {"valence offset": {"bar": "missed, with a mean error in a change of 0.92 eV, against a bar of 0.35 and 1.76 for predicting no change", "least_change_taken_as_resolved": "0.95 eV"}, "conduction offset": {"bar": "missed, with a mean error in a change of 0.70 eV, against a bar of 0.35 and 1.42 for predicting no change", "least_change_taken_as_resolved": "0.95 eV"}}}, "known_limit": "Our DFT code often warns that a k-mesh, which is shifted off Γ, lacks the crystal's symmetry. For 107 bulk crystals with that warning, the HSE06 gaps were within 0.1 eV of VASP's. Its effect on the slabs is untested.", "warnings": ["Nothing tests how far the two crystals would react in time, or whether this interface could be grown. Other faces, endings or oxygen contents can give very different values."], "substrate": {"formula": "CdS", "space_group": "F-43m", "lattice_lengths_A": [5.862, 5.862, 5.862], "face": "(110)", "cells_in_the_ending": 1, "outer_planes_before_relaxing": "CdS, CdS at 2.1 Å", "on_the_relaxed_bare_face": "each element's outermost atom lies at a depth of 0.0 Å for S and 0.7 Å for Cd", "hse06_gap_eV": 2.11, "r2scan_rvv10_gap_without_spin_orbit_coupling_eV": 1.5, "spin_orbit_coupling_included": true, "bare_ionisation_energy_eV": 6.7, "bare_electron_affinity_eV": 4.59}, "film": {"formula": "BaS", "space_group": "Fm-3m", "lattice_lengths_A": [6.388, 6.388, 6.388], "face": "(100)", "cells_in_the_ending": 1, "outer_planes_before_relaxing": "BaS, BaS at 3.2 Å", "on_the_relaxed_bare_face": "each element's outermost atom lies at a depth of 0.0 Å for Ba and 0.0 Å for S", "note": "The lattice lengths are the unstrained crystal's, and the bare levels the strained film's.", "hse06_gap_eV": 3.07, "r2scan_rvv10_gap_without_spin_orbit_coupling_eV": 2.5, "spin_orbit_coupling_included": true, "bare_ionisation_energy_eV": 4.91, "bare_electron_affinity_eV": 1.85}, "fit": "6 cells of BaS(100) on 5 of CdS(110), with [01-3] along [1-11], in 121.5 Å² and 182 atoms; the film is strained by +2.6% and −3.3% in the plane and +0.4% along its normal", "values": {"valence_offset_eV": -0.2, "conduction_offset_eV": 0.76, "work_of_separation_J_per_m2": 0.48, "shortest_distance_across_A": 2.62, "interface_dipole_eV": -1.98, "alignment": "straddling (type I), with the lower conduction edge in CdS and the higher valence edge in CdS"}, "standard_errors": {}, "definitions": {"valence_offset_eV": "The film's valence edge less the substrate's.", "conduction_offset_eV": "The film's conduction edge less the substrate's.", "work_of_separation_J_per_m2": "The energy to part the interface into two relaxed slabs, with the film still strained.", "shortest_distance_across_A": "The shortest distance between an atom of the substrate and one of the film.", "interface_dipole_eV": "How far joining raises the film's levels against the substrate's, from where a common vacuum level puts them."}, "search": ["the learned potential PET-MAD, with D3's dispersion, relaxed 32 placings, and has a work of separation of 0.52 J/m² for this one", "CdS ends, before relaxing and in one cell of its face, in CdS, CdS at 2.1 Å", "BaS ends, before relaxing and in one cell of its face, in BaS, BaS at 3.2 Å"], "other_endings": [], "bonding": "shortest distance across 2.62 Å (S–Cd, the film's atom first); contacts within 1.17 times their covalent radii and 0.7 Å of both atoms' shortest: S–Cd 3.3 per nm² at 2.62–2.79 Å, Ba–S 5.8 per nm² at 3.03–3.65 Å, Ba–Cd 0.8 per nm² at 3.64 Å", "structure": {"cell_A": [[-8.29, 5.862, 0.0], [-4.145, -11.724, 0.0], [0.0, 0.0, 53.76]], "symbols": "Cd S Cd S Cd S Cd S Cd S Cd S Cd S Cd S Cd S Cd S Cd S Cd S Cd S Cd S Cd S Cd S Cd S Cd S Cd S Cd S Cd S Cd S Cd S Cd S Cd S Cd S Cd S Cd S Cd S Cd S Cd S Cd S Cd S Cd S Cd S Cd S Cd S Cd S Cd S Cd S Cd S Cd S Cd S Cd S Cd S Cd S Cd S Cd S Cd S Cd S Cd S Cd S Cd S Cd S Cd S Ba S Ba S Ba S Ba S Ba S Ba S Ba S Ba S Ba S Ba S Ba S Ba S Ba S Ba S Ba S Ba S Ba S Ba S Ba S Ba S Ba S Ba S Ba S Ba S Ba S Ba S Ba S Ba S Ba S Ba S Ba S Ba S Ba S Ba S Ba S Ba S", "substrate_atoms": 110, "positions_from_the_learned_potential_A": [[-8.28, -5.42, 7.79], [-6.21, -4.27, 7.14], [-6.21, -2.9, 9.23], [-8.28, -1.44, 9.4], [-8.29, -5.81, 11.47], [-6.21, -4.35, 11.37], [-6.22, -2.93, 13.48], [-8.29, -1.47, 13.48], [-8.29, -5.86, 15.55], [-6.22, -4.4, 15.55], [-6.22, -2.93, 17.62], [-8.29, -1.47, 17.62], [-8.29, -5.86, 19.7], [-6.22, -4.4, 19.7], [-6.22, -2.93, 21.77], [-8.29, -1.47, 21.77], [-8.28, -5.75, 23.67], [-6.23, -4.3, 23.92], [-6.21, -2.81, 26.06], [-8.27, -1.31, 26.03], [-8.22, -5.54, 26.92], [-6.27, -4.47, 27.97], [-8.28, 0.44, 7.79], [-6.21, 1.59, 7.14], [-6.21, 2.96, 9.23], [-8.28, 4.42, 9.4], [-8.29, 0.05, 11.47], [-6.21, 1.51, 11.37], [-6.22, 2.93, 13.48], [-8.29, 4.4, 13.48], [-8.29, 0.0, 15.55], [-6.22, 1.47, 15.55], [-6.22, 2.93, 17.62], [-8.29, 4.4, 17.62], [-8.29, 0.0, 19.7], [-6.22, 1.47, 19.7], [-6.22, 2.93, 21.77], [-8.29, 4.4, 21.77], [-8.3, -0.01, 23.84], [-6.26, 1.49, 23.85], [-6.35, 2.79, 26.03], [-8.29, 4.46, 26.25], [-8.59, 0.37, 27.98], [-6.26, 1.32, 28.06], [-4.14, -5.42, 7.79], [-2.06, -4.27, 7.14], [-2.07, -2.9, 9.23], [-4.14, -1.44, 9.4], [-4.14, -5.81, 11.47], [-2.07, -4.35, 11.37], [-2.07, -2.93, 13.48], [-4.15, -1.47, 13.48], [-4.15, -5.86, 15.55], [-2.07, -4.4, 15.55], [-2.07, -2.93, 17.62], [-4.15, -1.47, 17.62], [-4.15, -5.86, 19.7], [-2.07, -4.4, 19.7], [-2.07, -2.93, 21.77], [-4.15, -1.47, 21.77], [-4.15, -5.77, 23.79], [-2.05, -4.35, 23.85], [-2.12, -2.88, 25.92], [-4.15, -1.37, 25.95], [-4.45, -6.22, 27.9], [-2.53, -4.44, 27.83], [-4.14, 0.44, 7.79], [-6.21, -10.13, 7.14], [-6.21, -8.76, 9.23], [-8.28, -7.31, 9.4], [-4.14, 0.05, 11.47], [-6.21, -10.21, 11.37], [-6.22, -8.79, 13.48], [-8.29, -7.33, 13.48], [-4.15, 0.0, 15.55], [-2.07, 1.47, 15.55], [-6.22, -8.79, 17.62], [-8.29, -7.33, 17.62], [-4.15, 0.0, 19.7], [-2.07, 1.47, 19.7], [-6.22, -8.79, 21.77], [-8.29, -7.33, 21.77], [-4.22, 0.01, 23.82], [-2.04, 1.29, 23.69], [-6.24, -8.86, 25.6], [-8.39, -7.52, 25.58], [-3.9, 0.02, 28.03], [-6.17, -10.05, 27.78], [-4.14, -11.28, 7.79], [-10.36, -4.27, 7.14], [-10.36, -2.9, 9.23], [-4.14, -7.31, 9.4], [-4.14, -11.68, 11.47], [-10.36, -4.35, 11.37], [-10.36, -2.93, 13.48], [-4.15, -7.33, 13.48], [0.0, 0.0, 15.55], [-10.36, -4.4, 15.55], [-10.36, -2.93, 17.62], [-4.15, -7.33, 17.62], [0.0, 0.0, 19.7], [-10.36, -4.4, 19.7], [-10.36, -2.93, 21.77], [-4.15, -7.33, 21.77], [-8.26, 5.69, 23.97], [-10.41, -4.42, 23.83], [-10.28, -2.79, 25.75], [-4.18, -7.4, 25.75], [-12.22, -5.25, 28.01], [-10.0, -4.13, 27.88], [-3.03, -1.08, 46.62], [-8.21, 3.81, 46.62], [-8.21, 3.81, 43.48], [-3.03, -1.07, 43.49], [-3.03, -1.07, 40.27], [-8.22, 3.81, 40.27], [-8.22, 3.81, 37.06], [-3.03, -1.07, 37.06], [-3.01, -1.06, 33.8], [-8.27, 3.76, 33.77], [-8.08, 3.56, 30.41], [-3.17, -0.95, 30.38], [-5.1, -6.94, 46.62], [-10.28, -2.05, 46.62], [-10.28, -2.05, 43.48], [-5.11, -6.93, 43.49], [-5.11, -6.93, 40.27], [-10.29, -2.05, 40.27], [-10.29, -2.05, 37.06], [-5.11, -6.93, 37.06], [-5.08, -6.9, 33.8], [-10.35, -2.1, 33.83], [-10.23, -2.22, 30.57], [-4.92, -6.91, 30.41], [-7.17, -3.03, 46.62], [-4.06, -4.01, 46.62], [-4.07, -4.0, 43.48], [-7.18, -3.02, 43.49], [-7.18, -3.02, 40.27], [-4.07, -4.0, 40.27], [-4.07, -4.0, 37.06], [-7.18, -3.02, 37.06], [-7.18, -3.0, 33.92], [-4.04, -3.98, 33.81], [-4.16, -3.88, 30.5], [-7.2, -2.89, 30.94], [-9.25, 0.88, 46.62], [-6.14, -0.1, 46.62], [-6.14, -0.09, 43.48], [-9.25, 0.89, 43.49], [-9.25, 0.88, 40.27], [-6.14, -0.09, 40.27], [-6.14, -0.09, 37.06], [-9.25, 0.88, 37.06], [-9.27, 0.83, 33.84], [-6.09, -0.06, 33.96], [-6.15, -0.02, 30.87], [-9.17, 0.67, 30.75], [-5.1, 2.83, 46.62], [-6.14, -9.87, 46.62], [-6.14, -9.86, 43.48], [-5.11, 2.84, 43.49], [-5.11, 2.84, 40.27], [-6.14, -9.86, 40.27], [-6.14, -9.86, 37.06], [-5.11, 2.84, 37.06], [-5.12, 2.9, 33.9], [-6.13, -9.84, 33.92], [-6.25, -9.74, 30.77], [-5.04, 3.06, 30.91], [-11.32, -4.99, 46.62], [-8.21, -5.96, 46.62], [-8.21, -5.96, 43.48], [-11.32, -4.97, 43.49], [-11.32, -4.98, 40.27], [-8.22, -5.96, 40.27], [-8.22, -5.96, 37.06], [-11.32, -4.98, 37.06], [-11.34, -5.05, 33.81], [-8.18, -5.91, 33.82], [-8.19, -5.79, 30.55], [-11.62, -5.18, 30.68]], "relaxed_positions_A": [[-8.28, -5.42, 7.79], [-6.21, -4.27, 7.14], [-6.21, -2.9, 9.23], [-8.28, -1.44, 9.4], [-8.29, -5.81, 11.47], [-6.21, -4.35, 11.37], [-6.22, -2.93, 13.48], [-8.29, -1.47, 13.48], [-8.29, -5.86, 15.55], [-6.22, -4.4, 15.55], [-6.22, -2.93, 17.62], [-8.29, -1.47, 17.62], [-8.29, -5.86, 19.7], [-6.22, -4.4, 19.7], [-6.22, -2.93, 21.77], [-8.29, -1.47, 21.77], [-8.28, -5.77, 23.7], [-6.24, -4.31, 23.91], [-6.21, -2.81, 26.06], [-8.27, -1.31, 26.02], [-8.22, -5.52, 26.94], [-6.25, -4.48, 27.94], [-8.28, 0.44, 7.79], [-6.21, 1.59, 7.14], [-6.21, 2.96, 9.23], [-8.28, 4.42, 9.4], [-8.29, 0.05, 11.47], [-6.21, 1.51, 11.37], [-6.22, 2.93, 13.48], [-8.29, 4.4, 13.48], [-8.29, 0.0, 15.55], [-6.22, 1.47, 15.55], [-6.22, 2.93, 17.62], [-8.29, 4.4, 17.62], [-8.29, 0.0, 19.7], [-6.22, 1.47, 19.7], [-6.22, 2.93, 21.77], [-8.29, 4.4, 21.77], [-8.3, -0.01, 23.86], [-6.26, 1.5, 23.84], [-6.35, 2.8, 26.04], [-8.28, 4.46, 26.25], [-8.58, 0.37, 28.04], [-6.25, 1.31, 28.04], [-4.14, -5.42, 7.79], [-2.06, -4.27, 7.14], [-2.07, -2.9, 9.23], [-4.14, -1.44, 9.4], [-4.14, -5.81, 11.47], [-2.07, -4.35, 11.37], [-2.07, -2.93, 13.48], [-4.15, -1.47, 13.48], [-4.15, -5.86, 15.55], [-2.07, -4.4, 15.55], [-2.07, -2.93, 17.62], [-4.15, -1.47, 17.62], [-4.15, -5.86, 19.7], [-2.07, -4.4, 19.7], [-2.07, -2.93, 21.77], [-4.15, -1.47, 21.77], [-4.15, -5.76, 23.81], [-2.05, -4.35, 23.84], [-2.12, -2.88, 25.93], [-4.15, -1.38, 25.94], [-4.43, -6.24, 27.92], [-2.52, -4.44, 27.83], [-4.14, 0.44, 7.79], [-6.21, -10.13, 7.14], [-6.21, -8.76, 9.23], [-8.28, -7.31, 9.4], [-4.14, 0.05, 11.47], [-6.21, -10.21, 11.37], [-6.22, -8.79, 13.48], [-8.29, -7.33, 13.48], [-4.15, 0.0, 15.55], [-2.07, 1.47, 15.55], [-6.22, -8.79, 17.62], [-8.29, -7.33, 17.62], [-4.15, 0.0, 19.7], [-2.07, 1.47, 19.7], [-6.22, -8.79, 21.77], [-8.29, -7.33, 21.77], [-4.22, 0.01, 23.84], [-2.04, 1.3, 23.68], [-6.23, -8.86, 25.61], [-8.38, -7.51, 25.6], [-3.9, 0.01, 28.05], [-6.16, -10.05, 27.77], [-4.14, -11.28, 7.79], [-10.36, -4.27, 7.14], [-10.36, -2.9, 9.23], [-4.14, -7.31, 9.4], [-4.14, -11.68, 11.47], [-10.36, -4.35, 11.37], [-10.36, -2.93, 13.48], [-4.15, -7.33, 13.48], [0.0, 0.0, 15.55], [-10.36, -4.4, 15.55], [-10.36, -2.93, 17.62], [-4.15, -7.33, 17.62], [0.0, 0.0, 19.7], [-10.36, -4.4, 19.7], [-10.36, -2.93, 21.77], [-4.15, -7.33, 21.77], [-8.26, 5.69, 23.99], [-10.4, -4.43, 23.81], [-10.27, -2.79, 25.75], [-4.17, -7.41, 25.74], [-12.22, -5.26, 28.07], [-10.01, -4.12, 27.88], [-3.03, -1.08, 46.63], [-8.21, 3.8, 46.62], [-8.21, 3.81, 43.48], [-3.03, -1.07, 43.49], [-3.03, -1.08, 40.27], [-8.22, 3.81, 40.27], [-8.22, 3.81, 37.07], [-3.03, -1.08, 37.07], [-3.01, -1.07, 33.84], [-8.28, 3.75, 33.75], [-8.09, 3.55, 30.45], [-3.17, -0.96, 30.36], [-5.1, -6.95, 46.63], [-10.28, -2.06, 46.62], [-10.28, -2.05, 43.48], [-5.11, -6.94, 43.49], [-5.11, -6.94, 40.27], [-10.29, -2.05, 40.27], [-10.29, -2.05, 37.07], [-5.11, -6.94, 37.07], [-5.09, -6.91, 33.83], [-10.36, -2.11, 33.82], [-10.23, -2.23, 30.61], [-4.92, -6.93, 30.39], [-7.17, -3.04, 46.63], [-4.06, -4.01, 46.62], [-4.07, -4.01, 43.48], [-7.18, -3.03, 43.49], [-7.18, -3.03, 40.27], [-4.07, -4.01, 40.27], [-4.07, -4.01, 37.07], [-7.18, -3.03, 37.07], [-7.18, -3.01, 33.94], [-4.04, -3.99, 33.79], [-4.16, -3.89, 30.53], [-7.2, -2.9, 30.95], [-9.25, 0.87, 46.63], [-6.14, -0.11, 46.62], [-6.14, -0.1, 43.48], [-9.25, 0.88, 43.49], [-9.25, 0.88, 40.27], [-6.14, -0.1, 40.27], [-6.14, -0.1, 37.07], [-9.25, 0.88, 37.07], [-9.27, 0.83, 33.87], [-6.09, -0.07, 33.96], [-6.15, -0.03, 30.88], [-9.16, 0.64, 30.75], [-5.1, 2.82, 46.63], [-6.14, -9.88, 46.62], [-6.14, -9.87, 43.48], [-5.11, 2.83, 43.49], [-5.11, 2.83, 40.27], [-6.14, -9.87, 40.27], [-6.14, -9.87, 37.07], [-5.11, 2.83, 37.07], [-5.12, 2.89, 33.93], [-6.12, -9.85, 33.92], [-6.25, -9.75, 30.79], [-5.04, 3.03, 30.92], [-11.32, -4.99, 46.63], [-8.21, -5.97, 46.62], [-8.21, -5.96, 43.48], [-11.32, -4.98, 43.49], [-11.32, -4.99, 40.27], [-8.22, -5.96, 40.27], [-8.22, -5.96, 37.07], [-11.32, -4.99, 37.07], [-11.35, -5.05, 33.84], [-8.18, -5.92, 33.8], [-8.2, -5.81, 30.57], [-11.62, -5.2, 30.69]], "largest_force_eV_per_A": 0.07}, "run_times": ["structure search with the learned potential PET-MAD and D3 (182 atoms): 395 s on 16 vCPUs (AMD EPYC).", "r²SCAN+rVV10 potentials and edges of a bulk crystal in our DFT code, 2 runs (2 atoms): 5 to 13 s each on 16 vCPUs (AMD EPYC, Intel Xeon).", "HSE06 band edges of a bulk crystal in our DFT code, 2 runs (2 atoms): 7 to 8 s each on 16 vCPUs (AMD EPYC, Intel Xeon).", "r²SCAN+rVV10 relaxation of a slab in our DFT code, 3 runs (72 to 182 atoms): 46 to 300 s each on 16 vCPUs (AMD EPYC, Intel Xeon).", "r²SCAN+rVV10 single point of a slab in our DFT code, 3 runs (72 to 182 atoms): 40 to 303 s each on 16 vCPUs (AMD EPYC, Intel Xeon)."]}